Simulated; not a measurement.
{"series": "Diffusion of Se along grain boundaries of Ru (hcp)", "what_changes": "the boundary", "about": "These values are gathered from the members' own records, and the series may have further members that aren't given here. A pair of members is compared in the methods that have both. The methods disagree on it if two put it in opposite orders, each by more than any stated margin, and it's otherwise too close to tell if one is within that margin. Signs are counted likewise. A percentage is null where the mean size is within the margin. Agreement between methods doesn't show that they're right.", "quantities": [{"quantity": "activation energy in the easiest direction, in eV", "methods_and_checks": ["r²SCAN forms and saddles in the DFT code, from a learned potential's search, with the other methods as single points on those structures, scaled to their own lattices. They're at 0 K, with one defect in a small periodic cell. Each activation energy counts from the lowest state in its own cell, so a boundary that binds the mover can have a higher one than the crystal and still carry more. H, B, C, N and O were made to travel only as interstitials. This sort missed its lab check, of activation energies in metals. Differences between guests in one metal were off by 0.41 eV, or 148% of their measured size. Differences between metals' self-diffusion were off by 0.50 eV, or 54% of their measured size. Most guests' measurements are of the triple product, which includes segregation, and were compared with the route's top over the guest in the perfect crystal. The median of three of our higher-energy boundaries stood for a polycrystal. Each was taken in its easiest direction, though a real polycrystal needs the harder ones too."], "members": [{"member": "(10-11)[1-210] symmetric tilt boundary", "r²SCAN": 3.58, "PBEsol": 3.95, "RPBE": 3.36}, {"member": "(11-22)[1-100] symmetric tilt boundary", "r²SCAN": 3.47, "PBEsol": 3.72, "RPBE": 3.23}, {"member": "(10-12)[1-210] symmetric tilt boundary", "r²SCAN": 2.93, "PBEsol": 3.16, "RPBE": 2.72}, {"member": "(11-21)[1-100] symmetric tilt boundary", "r²SCAN": 2.98, "PBEsol": 3.26, "RPBE": 2.81}, {"member": "Σ7 (21-30)[0001] symmetric tilt boundary", "r²SCAN": 2.04, "PBEsol": 2.15, "RPBE": 1.87}], "agreement": {"margin": 0.05, "all methods": {"on_each_member's_sign": {"agree": 5, "disagree": 0}, "on_each_pair's_order": {"agree": 9, "disagree": 0, "too_close_to_tell": 1}}, "PBEsol against r²SCAN": {"on_each_member's_sign": {"agree": 5, "disagree": 0}, "on_each_pair's_order": {"agree": 9, "disagree": 0, "too_close_to_tell": 1}, "mean_difference": 0.248, "mean_absolute_difference_as_percent_of_the_mean_size": 8.3, "mean_absolute_difference_in_changes_between_members_as_percent_of_their_mean_size": 15.7}, "RPBE against r²SCAN": {"on_each_member's_sign": {"agree": 5, "disagree": 0}, "on_each_pair's_order": {"agree": 9, "disagree": 0, "too_close_to_tell": 1}, "mean_difference": -0.202, "mean_absolute_difference_as_percent_of_the_mean_size": 6.7, "mean_absolute_difference_in_changes_between_members_as_percent_of_their_mean_size": 5.2}}}, {"quantity": "segregation energy of the lowest state, in eV (negative where it's bound)", "methods_and_checks": ["r²SCAN forms and saddles in the DFT code, from a learned potential's search, with the other methods as single points on those structures, scaled to their own lattices. They're at 0 K, with one defect in a small periodic cell. Each activation energy counts from the lowest state in its own cell, so a boundary that binds the mover can have a higher one than the crystal and still carry more. H, B, C, N and O were made to travel only as interstitials. This sort missed its lab check, of activation energies in metals. Differences between guests in one metal were off by 0.41 eV, or 148% of their measured size. Differences between metals' self-diffusion were off by 0.50 eV, or 54% of their measured size. Most guests' measurements are of the triple product, which includes segregation, and were compared with the route's top over the guest in the perfect crystal. The median of three of our higher-energy boundaries stood for a polycrystal. Each was taken in its easiest direction, though a real polycrystal needs the harder ones too."], "members": [{"member": "(10-11)[1-210] symmetric tilt boundary", "r²SCAN": -0.86, "PBEsol": -0.86, "RPBE": -0.77}, {"member": "(11-22)[1-100] symmetric tilt boundary", "r²SCAN": -0.7, "PBEsol": -0.7, "RPBE": -0.65}, {"member": "(10-12)[1-210] symmetric tilt boundary", "r²SCAN": -1.09, "PBEsol": -1.12, "RPBE": -0.99}, {"member": "(11-21)[1-100] symmetric tilt boundary", "r²SCAN": -1.1, "PBEsol": -1.09, "RPBE": -1.02}, {"member": "Σ7 (21-30)[0001] symmetric tilt boundary", "r²SCAN": -1.94, "PBEsol": -1.96, "RPBE": -1.78}], "agreement": {"margin": 0.05, "all methods": {"on_each_member's_sign": {"agree": 5, "disagree": 0}, "on_each_pair's_order": {"agree": 9, "disagree": 0, "too_close_to_tell": 1}}, "PBEsol against r²SCAN": {"on_each_member's_sign": {"agree": 5, "disagree": 0}, "on_each_pair's_order": {"agree": 9, "disagree": 0, "too_close_to_tell": 1}, "mean_difference": -0.008, "mean_absolute_difference_as_percent_of_the_mean_size": 1.1, "mean_absolute_difference_in_changes_between_members_as_percent_of_their_mean_size": 3.7}, "RPBE against r²SCAN": {"on_each_member's_sign": {"agree": 5, "disagree": 0}, "on_each_pair's_order": {"agree": 9, "disagree": 0, "too_close_to_tell": 1}, "mean_difference": 0.096, "mean_absolute_difference_as_percent_of_the_mean_size": 8.4, "mean_absolute_difference_in_changes_between_members_as_percent_of_their_mean_size": 8.8}}}, {"quantity": "activation energy in the easiest direction less the perfect crystal's, in eV", "methods_and_checks": ["r²SCAN forms and saddles in the DFT code, from a learned potential's search, with the other methods as single points on those structures, scaled to their own lattices. They're at 0 K, with one defect in a small periodic cell. Each activation energy counts from the lowest state in its own cell, so a boundary that binds the mover can have a higher one than the crystal and still carry more. H, B, C, N and O were made to travel only as interstitials. This sort missed its lab check, of activation energies in metals. Differences between guests in one metal were off by 0.41 eV, or 148% of their measured size. Differences between metals' self-diffusion were off by 0.50 eV, or 54% of their measured size. Most guests' measurements are of the triple product, which includes segregation, and were compared with the route's top over the guest in the perfect crystal. The median of three of our higher-energy boundaries stood for a polycrystal. Each was taken in its easiest direction, though a real polycrystal needs the harder ones too."], "members": [{"member": "(10-11)[1-210] symmetric tilt boundary", "r²SCAN": -0.45, "PBEsol": -0.38, "RPBE": -0.42}, {"member": "(11-22)[1-100] symmetric tilt boundary", "r²SCAN": -0.57, "PBEsol": -0.61, "RPBE": -0.55}, {"member": "(10-12)[1-210] symmetric tilt boundary", "r²SCAN": -1.11, "PBEsol": -1.17, "RPBE": -1.06}, {"member": "(11-21)[1-100] symmetric tilt boundary", "r²SCAN": -1.05, "PBEsol": -1.07, "RPBE": -0.97}, {"member": "Σ7 (21-30)[0001] symmetric tilt boundary", "r²SCAN": -2.0, "PBEsol": -2.18, "RPBE": -1.9}], "agreement": {"margin": 0.05, "all methods": {"on_each_member's_sign": {"agree": 5, "disagree": 0}, "on_each_pair's_order": {"agree": 10, "disagree": 0}}, "PBEsol against r²SCAN": {"on_each_member's_sign": {"agree": 5, "disagree": 0}, "on_each_pair's_order": {"agree": 10, "disagree": 0}, "mean_difference": -0.046, "mean_absolute_difference_as_percent_of_the_mean_size": 7.1, "mean_absolute_difference_in_changes_between_members_as_percent_of_their_mean_size": 14.8}, "RPBE against r²SCAN": {"on_each_member's_sign": {"agree": 5, "disagree": 0}, "on_each_pair's_order": {"agree": 10, "disagree": 0}, "mean_difference": 0.056, "mean_absolute_difference_as_percent_of_the_mean_size": 5.4, "mean_absolute_difference_in_changes_between_members_as_percent_of_their_mean_size": 5.8}}}, {"quantity": "activation energy of that mover's dilute flux in the easiest direction less the perfect crystal's, in eV (with the segregation energy counted)", "methods_and_checks": ["r²SCAN forms and saddles in the DFT code, from a learned potential's search, with the other methods as single points on those structures, scaled to their own lattices. They're at 0 K, with one defect in a small periodic cell. Each activation energy counts from the lowest state in its own cell, so a boundary that binds the mover can have a higher one than the crystal and still carry more. H, B, C, N and O were made to travel only as interstitials. This sort missed its lab check, of activation energies in metals. Differences between guests in one metal were off by 0.41 eV, or 148% of their measured size. Differences between metals' self-diffusion were off by 0.50 eV, or 54% of their measured size. Most guests' measurements are of the triple product, which includes segregation, and were compared with the route's top over the guest in the perfect crystal. The median of three of our higher-energy boundaries stood for a polycrystal. Each was taken in its easiest direction, though a real polycrystal needs the harder ones too."], "members": [{"member": "(10-11)[1-210] symmetric tilt boundary", "r²SCAN": -1.31, "PBEsol": -1.24, "RPBE": -1.19}, {"member": "(11-22)[1-100] symmetric tilt boundary", "r²SCAN": -1.27, "PBEsol": -1.31, "RPBE": -1.2}, {"member": "(10-12)[1-210] symmetric tilt boundary", "r²SCAN": -2.2, "PBEsol": -2.28, "RPBE": -2.04}, {"member": "(11-21)[1-100] symmetric tilt boundary", "r²SCAN": -2.16, "PBEsol": -2.17, "RPBE": -1.98}, {"member": "Σ7 (21-30)[0001] symmetric tilt boundary", "r²SCAN": -3.94, "PBEsol": -4.14, "RPBE": -3.68}], "agreement": {"margin": 0.05, "all methods": {"on_each_member's_sign": {"agree": 5, "disagree": 0}, "on_each_pair's_order": {"agree": 8, "disagree": 0, "too_close_to_tell": 2}}, "PBEsol against r²SCAN": {"on_each_member's_sign": {"agree": 5, "disagree": 0}, "on_each_pair's_order": {"agree": 8, "disagree": 0, "too_close_to_tell": 2}, "mean_difference": -0.052, "mean_absolute_difference_as_percent_of_the_mean_size": 3.7, "mean_absolute_difference_in_changes_between_members_as_percent_of_their_mean_size": 9.8}, "RPBE against r²SCAN": {"on_each_member's_sign": {"agree": 5, "disagree": 0}, "on_each_pair's_order": {"agree": 8, "disagree": 0, "too_close_to_tell": 2}, "mean_difference": 0.158, "mean_absolute_difference_as_percent_of_the_mean_size": 7.3, "mean_absolute_difference_in_changes_between_members_as_percent_of_their_mean_size": 7.1}}}]}